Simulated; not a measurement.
{"material": "Imma Ca₃GeO(110) on P6₃/mmc InGaO₃(0001)", "family": "junctions of semiconductors and insulators", "design": {"substrate": "InGaO3", "film": "Ca3GeO", "fit": 1}, "method": "One abrupt interface between two stoichiometric slabs in vacuum, at 0 K, with the film strained to the substrate. Indices are on the axes of each space group's standard setting. Each crystal was relaxed beforehand in r²SCAN+rVV10 in VASP. The learned potential PET-MAD ranked its faces and endings, and with D3 chose the arrangement, and but for magnetic metals and some other magnets set the film's thinning and inner displacements and each slab's far face, which DFT holds as they are. r²SCAN+rVV10 in our DFT code (PAW, 480 eV, dipole correction) relaxed up to 6 Å on each side of the interface, and the same atoms of each slab alone, for up to three pairs of endings. The values are those of the pair with the highest work of separation less the cost of its two cuts, which is the potential's less what the bare slabs gain in DFT. Band edges are those of the unstrained bulk crystals in HSE06, plus any spin–orbit shift from r²SCAN in VASP, lined up by the atoms' potentials in each slab's middle, and followed to the interface along any field there.", "check_against_measurements": {"summary": "The valence offsets were compared with published measurements on 103 pairs, whatever face was measured, and the conduction offsets on 40, many of them derived from measured gaps. They were 0.91 and 0.93 eV off (root mean square). Half of the valence offsets were within 0.38 eV, but 19 missed by over 1 eV, and the worst by 3.9 eV. Sorted afterwards, those with a face that is said to be made neutral by a partly filled plane, or with a warning of a field, did no better than predicting no change, and those with a gap of over 6 eV were about 1.2 eV off. The work and the dipole are unchecked. About a fifth of the library was added after this comparison: most of its magnets, ordered alloys and semimetals, every crystal of over 24 atoms, and those with Pr, Nd or a noble gas.", "properties": {"valence offset": {"bar": "missed, with a mean error in a change of 0.92 eV, against a bar of 0.35 and 1.76 for predicting no change", "least_change_taken_as_resolved": "0.95 eV"}, "conduction offset": {"bar": "missed, with a mean error in a change of 0.70 eV, against a bar of 0.35 and 1.42 for predicting no change", "least_change_taken_as_resolved": "0.95 eV"}}}, "known_limit": "Our DFT code often warns that a k-mesh, which is shifted off Γ, lacks the crystal's symmetry. For 107 bulk crystals with that warning, the HSE06 gaps were within 0.1 eV of VASP's. Its effect on the slabs is untested.", "warnings": ["Nothing tests how far the two crystals would react in time, or whether this interface could be grown. Other faces, endings or oxygen contents can give very different values."], "caution": "Some of these results are doubtful; see the notes after them.", "substrate": {"formula": "InGaO3", "space_group": "P6_3/mmc", "lattice_lengths_A": [3.322, 3.322, 12.027], "face": "(0001)", "cells_in_the_ending": 2, "outer_planes_before_relaxing": "GaO, O₂ at 2.0 Å", "on_the_relaxed_bare_face": "each element's outermost atom lies at a depth of 0.0 Å for O, 0.7 Å for Ga and 3.5 Å for In", "hse06_gap_eV": 3.3, "r2scan_rvv10_gap_without_spin_orbit_coupling_eV": 2.19, "spin_orbit_coupling_included": true, "bare_ionisation_energy_eV": 8.01, "bare_electron_affinity_eV": 4.71}, "film": {"formula": "Ca3GeO", "space_group": "Imma", "lattice_lengths_A": [6.639, 9.387, 6.67], "face": "(110)", "cells_in_the_ending": 2, "outer_planes_before_relaxing": "Ca₃Ge, O₂ at 1.4 Å, Ca₆Ge₂ at 2.7 Å", "on_the_relaxed_bare_face": "each element's outermost atom lies at a depth of 0.0 Å for Ca, 0.1 Å for Ge and 1.3 Å for O", "note": "The lattice lengths are the unstrained crystal's, and the bare levels the strained film's.", "hse06_gap_eV": 0.61, "r2scan_rvv10_gap_without_spin_orbit_coupling_eV": 0.4, "spin_orbit_coupling_included": true, "bare_ionisation_energy_eV": 2.65, "bare_electron_affinity_eV": 2.04}, "fit": "2 cells of Ca₃GeO(110) on 8 of InGaO₃(0001), with [001] along [11-20], in 76.4 Å² and 210 atoms; the film is strained by +0.1% and −0.4% in the plane and +0.2% along its normal", "values": {"valence_offset_eV": 4.09, "conduction_offset_eV": 1.4, "work_of_separation_J_per_m2": 3.21, "shortest_distance_across_A": 2.22, "interface_dipole_eV": -1.27, "alignment": "a broken gap (type III), with the lower conduction edge in InGaO₃ and the higher valence edge in Ca₃GeO"}, "standard_errors": {"valence_offset_eV": 0.2, "conduction_offset_eV": 0.2, "interface_dipole_eV": 0.2}, "definitions": {"valence_offset_eV": "The film's valence edge less the substrate's.", "conduction_offset_eV": "The film's conduction edge less the substrate's.", "work_of_separation_J_per_m2": "The energy to part the interface into two relaxed slabs, with the film still strained.", "shortest_distance_across_A": "The shortest distance between an atom of the substrate and one of the film.", "interface_dipole_eV": "How far joining raises the film's levels against the substrate's, from where a common vacuum level puts them.", "standard_errors": "Rough allowances for tied endings, a field in a slab, charge in r²SCAN's bands or a semimetal's gap on the k-mesh. They aren't statistical, and leave out the method's own error."}, "search": ["the learned potential PET-MAD, with D3's dispersion, relaxed 64 placings of 2 pairs of endings, and has a work of separation of 3.20 J/m² for this one", "InGaO₃(0001) is made neutral by a partly filled outer plane, and ends, before relaxing and in 2 cells of its face, in GaO, O₂ at 2.0 Å", "Ca₃GeO(110) is made neutral by a partly filled outer plane, and ends, before relaxing and in 2 cells of its face, in Ca₃Ge, O₂ at 1.4 Å, Ca₆Ge₂ at 2.7 Å"], "other_endings": ["in the same DFT with Ca₃GeO ending in O, Ca₆Ge₂ at 1.4 Å, O₂ at 2.7 Å, which ranks 0.28 J/m² behind: valence offset +4.14 eV, conduction offset +1.45 eV, dipole −0.47 eV and work of separation 3.02 J/m², with a bare ionisation energy of 3.40 eV for Ca₃GeO and O–Ga nearest across (its joined cell's furthest atom, of Ga, moved 2.94 Å; less sure, for a field in a slab, charge in r²SCAN's own bands, a rearranged joined cell and the start of a reaction or of mixing)"], "bonding": "shortest distance across 2.22 Å (Ca–O, the film's atom first); contacts within 1.17 times their covalent radii and 0.7 Å of both atoms' shortest: Ca–O 23.5 per nm² at 2.22–2.65 Å, Ge–Ga 3.9 per nm² at 2.27–2.47 Å, Ca–Ga 1.3 per nm² at 3.43 Å", "structure": {"cell_A": [[-6.643, 0.0, 0.0], [0.0, -11.506, 0.0], [0.0, 0.0, 57.6]], "symbols": "Ga O O O In In O O Ga O Ga O O O In In O O Ga O Ga O O O In In O O O Ga Ga O O O In In O O Ga O Ga O O O In In O O Ga O Ga O O O In In O O O Ga Ga O O O In In O O Ga O Ga O O O In In O O Ga O Ga O O O In In O O O Ga Ga O O O In In O O Ga O Ga O O O In In O O Ga O Ga O O O In In O O O Ga Ca Ge Ca Ca O O Ca Ca Ca Ge Ca Ge Ca Ca O O Ca Ca Ca Ge Ca Ge Ca Ca O O Ca Ca Ca Ge Ca Ge Ca Ca O O Ca Ca Ca Ge Ca Ge Ca Ca O O Ca Ca Ca Ge Ca Ge Ca Ca O O Ca Ca Ca Ge Ca Ge Ca Ca O O Ca Ca Ca Ge Ca Ge Ca Ca O O Ca Ca Ca Ge Ca Ge Ca Ca O O Ca Ca Ge Ca", "substrate_atoms": 120, "positions_from_the_learned_potential_A": [[-4.61, -10.34, 7.9], [-5.38, -8.86, 7.2], [-3.36, -7.69, 9.77], [-4.94, -10.52, 9.69], [-1.7, -8.65, 10.72], [-4.95, -8.61, 10.88], [-4.99, -6.72, 11.89], [-6.63, -9.58, 11.81], [-4.98, -6.71, 13.8], [-1.66, -8.63, 13.8], [-6.64, -9.59, 13.8], [-4.98, -8.63, 13.8], [-4.98, -6.71, 15.76], [-6.64, -9.59, 15.76], [-1.66, -8.63, 16.81], [-4.98, -8.63, 16.81], [-3.32, -7.67, 17.86], [-4.98, -10.55, 17.86], [-3.32, -7.67, 19.82], [-1.66, -8.63, 19.82], [-4.98, -10.55, 19.82], [-4.98, -8.63, 19.82], [-3.24, -7.71, 21.82], [-4.95, -10.51, 21.81], [-1.65, -8.62, 22.93], [-4.97, -8.56, 22.75], [-4.91, -6.64, 23.83], [-6.57, -9.7, 24.04], [-2.75, -6.6, 27.05], [-4.84, -9.6, 25.46], [-6.27, -7.46, 7.9], [-0.4, -5.99, 7.2], [-5.02, -4.82, 9.77], [-6.6, -7.65, 9.69], [-3.36, -5.78, 10.72], [-6.61, -5.73, 10.88], [-0.01, -3.84, 11.89], [-1.65, -6.7, 11.81], [-0.0, -3.84, 13.8], [-3.32, -5.75, 13.8], [-1.66, -6.71, 13.8], [-6.64, -5.75, 13.8], [-0.0, -3.84, 15.76], [-1.66, -6.71, 15.76], [-3.32, -5.75, 16.81], [-6.64, -5.75, 16.81], [-4.98, -4.79, 17.86], [-6.64, -7.67, 17.86], [-4.98, -4.79, 19.82], [-3.32, -5.75, 19.82], [-6.64, -7.67, 19.82], [-6.64, -5.75, 19.82], [-5.0, -4.77, 21.73], [-0.05, -7.68, 21.85], [-3.31, -5.73, 22.63], [-6.6, -5.72, 22.81], [-6.58, -3.84, 23.9], [-1.67, -6.66, 24.03], [-1.76, -4.3, 26.31], [-1.27, -6.46, 25.89], [-2.95, -1.71, 7.9], [-3.72, -0.23, 7.2], [-1.7, -10.57, 9.77], [-3.28, -1.89, 9.69], [-0.04, -0.02, 10.72], [-3.29, -11.49, 10.88], [-3.33, -9.59, 11.89], [-4.97, -0.95, 11.81], [-3.32, -9.59, 13.8], [0.0, 0.0, 13.8], [-4.98, -0.96, 13.8], [-3.32, 0.0, 13.8], [-3.32, -9.59, 15.76], [-4.98, -0.96, 15.76], [0.0, 0.0, 16.81], [-3.32, 0.0, 16.81], [-1.66, -10.55, 17.86], [-3.32, -1.92, 17.86], [-1.66, -10.55, 19.82], [0.0, 0.0, 19.82], [-3.32, -1.92, 19.82], [-3.32, 0.0, 19.82], [-1.67, -10.5, 21.84], [-3.31, -1.92, 21.8], [-6.64, -0.03, 22.74], [-3.33, -0.04, 22.78], [-3.39, -9.6, 24.09], [-5.03, -0.99, 23.94], [-6.57, -0.75, 26.62], [-4.87, -0.51, 25.82], [-1.29, -4.58, 7.9], [-2.06, -3.11, 7.2], [-0.04, -1.94, 9.77], [-1.62, -4.77, 9.69], [-5.02, -2.9, 10.72], [-1.63, -2.86, 10.88], [-1.67, -0.96, 11.89], [-3.31, -3.83, 11.81], [-1.66, -0.96, 13.8], [-4.98, -2.88, 13.8], [-3.32, -3.84, 13.8], [-1.66, -2.88, 13.8], [-1.66, -0.96, 15.76], [-3.32, -3.84, 15.76], [-4.98, -2.88, 16.81], [-1.66, -2.88, 16.81], [-6.64, -1.92, 17.86], [-1.66, -4.79, 17.86], [-6.64, -1.92, 19.82], [-4.98, -2.88, 19.82], [-1.66, -4.79, 19.82], [-1.66, -2.88, 19.82], [-0.03, -1.93, 21.8], [-1.6, -4.79, 21.79], [-4.97, -2.89, 22.77], [-1.69, -2.9, 22.92], [-1.67, -0.93, 23.95], [-3.39, -3.93, 23.85], [-4.28, -2.23, 26.41], [-2.7, -2.92, 27.07], [-1.89, -0.63, 50.28], [-5.53, -0.69, 50.33], [-4.44, -9.51, 50.4], [-6.56, -3.37, 50.12], [-1.94, -2.58, 49.09], [-5.54, -8.46, 48.92], [-0.6, -7.36, 48.09], [-3.98, -1.57, 48.01], [-2.51, -4.44, 47.81], [-2.38, -10.23, 47.76], [-5.98, -10.38, 47.83], [-5.57, -4.6, 47.62], [-4.07, -7.58, 47.53], [-0.63, -1.83, 47.42], [-2.27, -6.43, 46.49], [-5.57, -0.71, 46.35], [-0.58, -5.37, 45.2], [-3.92, -11.08, 45.2], [-1.98, -8.37, 45.1], [-2.25, -2.61, 44.99], [-5.27, -2.61, 45.02], [-5.6, -8.36, 44.97], [-3.91, -5.63, 44.93], [-0.59, -11.39, 44.93], [-2.25, -10.27, 43.69], [-5.57, -4.51, 43.69], [-0.59, -3.4, 42.45], [-3.91, -9.15, 42.45], [-2.52, -0.68, 42.34], [-2.26, -6.43, 42.33], [-5.84, -6.43, 42.34], [-5.58, -0.68, 42.33], [-3.91, -3.72, 42.21], [-0.59, -9.47, 42.21], [-2.25, -2.59, 40.97], [-5.57, -8.35, 40.97], [-0.58, -1.47, 39.74], [-3.91, -7.23, 39.74], [-1.97, -4.51, 39.62], [-2.24, -10.26, 39.62], [-5.3, -10.26, 39.62], [-5.56, -4.51, 39.62], [-3.91, -1.8, 39.5], [-0.59, -7.55, 39.5], [-2.25, -6.43, 38.26], [-5.57, -0.68, 38.26], [-0.59, -11.07, 37.02], [-3.91, -5.31, 37.02], [-2.52, -8.35, 36.9], [-2.26, -2.6, 36.9], [-5.84, -2.6, 36.9], [-5.58, -8.35, 36.9], [-3.91, -11.38, 36.78], [-0.59, -5.63, 36.78], [-2.25, -10.26, 35.54], [-5.57, -4.51, 35.54], [-0.58, -9.14, 34.3], [-3.91, -3.39, 34.3], [-1.97, -0.67, 34.18], [-2.24, -6.43, 34.18], [-5.3, -6.42, 34.18], [-5.56, -0.68, 34.18], [-3.91, -9.47, 34.06], [-0.59, -3.71, 34.06], [-2.25, -2.59, 32.83], [-5.57, -8.35, 32.83], [-0.53, -7.18, 31.44], [-3.87, -1.45, 31.61], [-2.5, -4.55, 31.47], [-2.25, -10.28, 31.57], [-5.84, -10.27, 31.49], [-5.56, -4.5, 31.52], [-3.78, -7.59, 31.43], [-0.46, -1.77, 31.48], [-2.29, -6.41, 30.08], [-5.51, -0.69, 30.08], [-0.88, -5.16, 28.47], [-3.79, -11.03, 28.86], [-2.04, -8.28, 28.41], [-2.15, -2.44, 29.26], [-5.25, -2.63, 28.76], [-5.64, -8.48, 29.11], [-4.2, -5.86, 28.7], [-0.53, -11.35, 28.59], [-2.19, -10.31, 27.6], [-5.54, -4.48, 27.5], [-6.54, -3.01, 25.95], [-1.48, -10.82, 25.58], [-5.82, -7.79, 26.77], [-4.2, -5.34, 25.6]], "relaxed_positions_A": [[-4.61, -10.34, 7.9], [-5.38, -8.86, 7.2], [-3.36, -7.69, 9.77], [-4.94, -10.52, 9.69], [-1.7, -8.65, 10.72], [-4.95, -8.61, 10.88], [-4.99, -6.72, 11.89], [-6.63, -9.58, 11.81], [-4.98, -6.71, 13.8], [-1.66, -8.63, 13.8], [-6.64, -9.59, 13.8], [-4.98, -8.63, 13.8], [-4.98, -6.71, 15.76], [-6.64, -9.59, 15.76], [-1.66, -8.63, 16.81], [-4.98, -8.63, 16.81], [-3.32, -7.67, 17.86], [-4.98, -10.55, 17.86], [-3.32, -7.67, 19.82], [-1.66, -8.63, 19.82], [-4.98, -10.55, 19.82], [-4.98, -8.63, 19.82], [-3.29, -7.73, 21.8], [-4.96, -10.51, 21.81], [-1.64, -8.63, 22.85], [-5.01, -8.58, 22.86], [-4.88, -6.62, 23.86], [-6.66, -9.68, 23.94], [-2.39, -6.63, 27.09], [-4.54, -9.63, 25.68], [-6.27, -7.46, 7.9], [-0.4, -5.99, 7.2], [-5.02, -4.82, 9.77], [-6.6, -7.65, 9.69], [-3.36, -5.78, 10.72], [-6.61, -5.73, 10.88], [-0.01, -3.84, 11.89], [-1.65, -6.7, 11.81], [0.0, -3.84, 13.8], [-3.32, -5.75, 13.8], [-1.66, -6.71, 13.8], [-6.64, -5.75, 13.8], [0.0, -3.84, 15.76], [-1.66, -6.71, 15.76], [-3.32, -5.75, 16.81], [-6.64, -5.75, 16.81], [-4.98, -4.79, 17.86], [-6.64, -7.67, 17.86], [-4.98, -4.79, 19.82], [-3.32, -5.75, 19.82], [-6.64, -7.67, 19.82], [-6.64, -5.75, 19.82], [-5.04, -4.79, 21.72], [-0.02, -7.65, 21.82], [-3.34, -5.74, 22.6], [-6.62, -5.73, 22.9], [-6.6, -3.81, 23.9], [-1.66, -6.73, 24.08], [-1.88, -3.98, 26.36], [-1.17, -7.33, 25.83], [-2.95, -1.71, 7.9], [-3.72, -0.23, 7.2], [-1.7, -10.57, 9.77], [-3.28, -1.89, 9.69], [-0.04, -0.02, 10.72], [-3.29, -11.49, 10.88], [-3.33, -9.59, 11.89], [-4.97, -0.95, 11.81], [-3.32, -9.59, 13.8], [0.0, 0.0, 13.8], [-4.98, -0.96, 13.8], [-3.32, 0.0, 13.8], [-3.32, -9.59, 15.76], [-4.98, -0.96, 15.76], [0.0, 0.0, 16.81], [-3.32, 0.0, 16.81], [-1.66, -10.55, 17.86], [-3.32, -1.92, 17.86], [-1.66, -10.55, 19.82], [0.0, 0.0, 19.82], [-3.32, -1.92, 19.82], [-3.32, 0.0, 19.82], [-1.71, -10.51, 21.79], [-3.33, -1.92, 21.79], [-6.66, -0.02, 22.73], [-3.34, -0.03, 22.8], [-3.33, -9.61, 24.11], [-5.04, -0.98, 23.94], [-6.66, -0.74, 26.58], [-4.96, -0.5, 25.82], [-1.29, -4.58, 7.9], [-2.06, -3.11, 7.2], [-0.04, -1.94, 9.77], [-1.62, -4.77, 9.69], [-5.02, -2.9, 10.72], [-1.63, -2.86, 10.88], [-1.67, -0.96, 11.89], [-3.31, -3.83, 11.81], [-1.66, -0.96, 13.8], [-4.98, -2.88, 13.8], [-3.32, -3.84, 13.8], [-1.66, -2.88, 13.8], [-1.66, -0.96, 15.76], [-3.32, -3.84, 15.76], [-4.98, -2.88, 16.81], [-1.66, -2.88, 16.81], [-6.64, -1.92, 17.86], [-1.66, -4.79, 17.86], [-6.64, -1.92, 19.82], [-4.98, -2.88, 19.82], [-1.66, -4.79, 19.82], [-1.66, -2.88, 19.82], [-0.03, -1.93, 21.78], [-1.62, -4.81, 21.79], [-4.99, -2.9, 22.77], [-1.7, -2.89, 22.94], [-1.7, -0.9, 23.92], [-3.39, -3.93, 23.82], [-4.34, -2.07, 26.59], [-2.71, -2.62, 27.22], [-1.85, -0.61, 50.36], [-5.49, -0.67, 50.41], [-4.39, -9.5, 50.47], [-6.51, -3.36, 50.2], [-1.89, -2.56, 49.17], [-5.5, -8.44, 49.0], [-0.55, -7.34, 48.17], [-3.93, -1.56, 48.08], [-2.46, -4.42, 47.89], [-2.34, -10.21, 47.84], [-5.94, -10.36, 47.91], [-5.53, -4.58, 47.7], [-4.02, -7.56, 47.61], [-0.58, -1.82, 47.5], [-2.22, -6.41, 46.57], [-5.53, -0.69, 46.43], [-0.54, -5.36, 45.27], [-3.87, -11.06, 45.28], [-1.94, -8.35, 45.18], [-2.2, -2.59, 45.07], [-5.22, -2.59, 45.1], [-5.56, -8.34, 45.05], [-3.86, -5.62, 45.01], [-0.54, -11.37, 45.01], [-2.2, -10.25, 43.77], [-5.52, -4.5, 43.77], [-0.54, -3.38, 42.53], [-3.87, -9.13, 42.53], [-2.48, -0.66, 42.42], [-2.21, -6.42, 42.41], [-5.8, -6.42, 42.42], [-5.53, -0.66, 42.41], [-3.87, -3.7, 42.29], [-0.55, -9.45, 42.29], [-2.21, -2.58, 41.05], [-5.53, -8.33, 41.05], [-0.54, -1.46, 39.82], [-3.86, -7.21, 39.82], [-1.93, -4.49, 39.7], [-2.19, -10.25, 39.69], [-5.25, -10.24, 39.7], [-5.52, -4.49, 39.69], [-3.86, -1.78, 39.57], [-0.54, -7.53, 39.57], [-2.2, -6.41, 38.34], [-5.52, -0.66, 38.34], [-0.54, -11.05, 37.09], [-3.87, -5.3, 37.09], [-2.48, -8.33, 36.98], [-2.21, -2.58, 36.98], [-5.8, -2.58, 36.98], [-5.53, -8.33, 36.98], [-3.87, -11.37, 36.86], [-0.55, -5.61, 36.86], [-2.21, -10.25, 35.62], [-5.53, -4.49, 35.62], [-0.54, -9.13, 34.38], [-3.86, -3.37, 34.38], [-1.93, -0.65, 34.26], [-2.19, -6.41, 34.26], [-5.25, -6.41, 34.26], [-5.52, -0.66, 34.26], [-3.86, -9.45, 34.14], [-0.54, -3.7, 34.14], [-2.2, -2.58, 32.91], [-5.52, -8.33, 32.91], [-0.47, -7.15, 31.49], [-3.84, -1.43, 31.7], [-2.41, -4.52, 31.5], [-2.21, -10.25, 31.63], [-5.79, -10.25, 31.53], [-5.5, -4.49, 31.61], [-3.75, -7.55, 31.53], [-0.44, -1.71, 31.57], [-2.28, -6.41, 30.13], [-5.51, -0.69, 30.17], [-0.95, -5.17, 28.25], [-3.79, -11.1, 28.91], [-2.04, -8.34, 28.64], [-2.16, -2.43, 29.41], [-5.28, -2.72, 28.95], [-5.58, -8.54, 29.12], [-4.22, -5.83, 28.79], [-0.56, -11.39, 28.63], [-2.23, -10.28, 27.6], [-5.53, -4.45, 27.56], [-6.51, -3.03, 25.97], [-1.44, -10.77, 25.57], [-5.57, -7.72, 26.79], [-3.72, -5.29, 25.64]], "largest_force_eV_per_A": 0.064}, "notes_on_the_results": {"warnings": ["The slab of InGaO₃ carries a field, by which its levels are put 0.42 eV lower at the interface than in its middle. The values are less sure for that.", "InGaO₃'s bare levels, and so the dipole, are those of its partly filled plane, and may be far from a real surface's. So may the line-up, where the crystals hardly bond.", "Ca₃GeO's bare levels, and so the dipole, are those of its partly filled plane, and may be far from a real surface's. So may the line-up, where the crystals hardly bond.", "In r²SCAN's narrower gaps the two crystals' bands overlap, so charge that passes between them may make the offsets too small.", "The joined cell has rearranged, moving an atom of O in InGaO₃ by 2.5 Å and an atom of Ge in Ca₃GeO by 3.6 Å, and another search could end elsewhere.", "The crystals have begun to react or mix, and the values include that. These atoms have lost at least half of their shortest bonds to their own crystal, and are bonded to the other: 3 O of InGaO₃ (from Ga to Ca) and 1 Ga of InGaO₃ (from O to Ge)."]}, "run_times": ["structure search with the learned potential PET-MAD and D3 (210 atoms): 846 s on 16 vCPUs (AMD EPYC).", "r²SCAN+rVV10 potentials and edges of a bulk crystal in our DFT code, 2 runs (10 atoms): 6 to 11 s each on 16 vCPUs (AMD EPYC).", "HSE06 band edges of a bulk crystal in our DFT code, 2 runs (10 atoms): 8 s each on 16 vCPUs (AMD EPYC).", "r²SCAN+rVV10 relaxation of a slab in our DFT code, 5 runs (90 to 210 atoms): 146 to 2,331 s each on 16 vCPUs (AMD EPYC, Intel Xeon).", "r²SCAN+rVV10 single point of a slab in our DFT code, 5 runs (90 to 210 atoms): 54 to 568 s each on 16 vCPUs (AMD EPYC, Intel Xeon)."]}